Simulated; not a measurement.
{"series": "On YF₃(010), one Y atom takes one PMe₃ after another", "what_changes": "their number", "about": "These values are gathered from the members' own records, and the series may have further members that aren't given here. A pair of members is compared in the methods that have both. The methods disagree on it if two put it in opposite orders, each by more than any stated margin, and it's otherwise too close to tell if one is within that margin. Signs are counted likewise. A percentage is null where the mean size is within the margin. Agreement between methods doesn't show that they're right.", "quantities": [{"quantity": "the energy of the whole removal from this site, in eV", "methods_and_checks": ["A model of a step in thermal atomic layer etching. Materials and reagents are varied systematically, so this pair needn't be a known or workable etch. Each value is the energy of its equation's right side less the left, so a large positive one is a very unfavourable step. What isn't in square brackets is a gas. Each gas is the one written molecule, though some would condense or form dimers, as those of Al and Ga do strongly. Plane-wave PAW DFT, with no zero-point terms. Learned potentials proposed the structures, r²SCAN+rVV10 converged them, and any other method is a single point on those. RPBE has no dispersion term, so can put a state that dispersion binds, as it does a large adsorbed molecule, far too high. This sort of step hasn't been checked against measurements on surfaces. With two or more ligands on the atom, one search alone can miss a far lower form. "], "members": [{"member": "1", "note": "[surface] + PMe₃ → [vacancy] + YF₃(PMe₃).", "r²SCAN+rVV10": 5.31, "HSE06-D3(BJ)": 4.7, "rev-vdW-DF2": 4.43, "RPBE": 2.55, "ωB97M-V": 5.48}, {"member": "2", "note": "[surface] + 2 PMe₃ → [vacancy] + YF₃(PMe₃)₂.", "r²SCAN+rVV10": 4.43, "HSE06-D3(BJ)": 3.85, "rev-vdW-DF2": 3.66, "RPBE": 2.08, "ωB97M-V": 4.65}], "agreement": {"margin": 0.03, "all methods but RPBE": {"on_each_member's_sign": {"agree": 2, "disagree": 0}, "on_each_pair's_order": {"agree": 1, "disagree": 0}}, "all methods": {"on_each_member's_sign": {"agree": 2, "disagree": 0}, "on_each_pair's_order": {"agree": 1, "disagree": 0}}, "HSE06-D3(BJ) against r²SCAN+rVV10": {"on_each_member's_sign": {"agree": 2, "disagree": 0}, "on_each_pair's_order": {"agree": 1, "disagree": 0}, "mean_difference": -0.595, "mean_absolute_difference_as_percent_of_the_mean_size": 12.2, "mean_absolute_difference_in_changes_between_members_as_percent_of_their_mean_size": 3.4}, "rev-vdW-DF2 against r²SCAN+rVV10": {"on_each_member's_sign": {"agree": 2, "disagree": 0}, "on_each_pair's_order": {"agree": 1, "disagree": 0}, "mean_difference": -0.825, "mean_absolute_difference_as_percent_of_the_mean_size": 16.9, "mean_absolute_difference_in_changes_between_members_as_percent_of_their_mean_size": 12.5}, "ωB97M-V against r²SCAN+rVV10": {"on_each_member's_sign": {"agree": 2, "disagree": 0}, "on_each_pair's_order": {"agree": 1, "disagree": 0}, "mean_difference": 0.195, "mean_absolute_difference_as_percent_of_the_mean_size": 4.0, "mean_absolute_difference_in_changes_between_members_as_percent_of_their_mean_size": 5.7}, "RPBE against r²SCAN+rVV10": {"on_each_member's_sign": {"agree": 2, "disagree": 0}, "on_each_pair's_order": {"agree": 1, "disagree": 0}, "mean_difference": -2.55, "mean_absolute_difference_as_percent_of_the_mean_size": 52.5, "mean_absolute_difference_in_changes_between_members_as_percent_of_their_mean_size": 46.6}}}, {"quantity": "the energy of the whole removal from the bulk crystal, in eV", "methods_and_checks": ["A model of a step in thermal atomic layer etching. Materials and reagents are varied systematically, so this pair needn't be a known or workable etch. Each value is the energy of its equation's right side less the left, so a large positive one is a very unfavourable step. What isn't in square brackets is a gas. Each gas is the one written molecule, though some would condense or form dimers, as those of Al and Ga do strongly. Plane-wave PAW DFT, with no zero-point terms. Learned potentials proposed the structures, r²SCAN+rVV10 converged them, and any other method is a single point on those. RPBE has no dispersion term, so can put a state that dispersion binds, as it does a large adsorbed molecule, far too high. This sort of step hasn't been checked against measurements on surfaces. With two or more ligands on the atom, one search alone can miss a far lower form. "], "members": [{"member": "1", "note": "[Y's share of the crystal] + PMe₃ → YF₃(PMe₃).", "r²SCAN+rVV10": 3.56, "HSE06-D3(BJ)": 3.23, "rev-vdW-DF2": 2.95, "RPBE": 1.66, "ωB97M-V": 3.64}, {"member": "2", "note": "[Y's share of the crystal] + 2 PMe₃ → YF₃(PMe₃)₂.", "r²SCAN+rVV10": 2.68, "HSE06-D3(BJ)": 2.38, "rev-vdW-DF2": 2.18, "RPBE": 1.19, "ωB97M-V": 2.81}], "agreement": {"margin": 0.03, "all methods but RPBE": {"on_each_member's_sign": {"agree": 2, "disagree": 0}, "on_each_pair's_order": {"agree": 1, "disagree": 0}}, "all methods": {"on_each_member's_sign": {"agree": 2, "disagree": 0}, "on_each_pair's_order": {"agree": 1, "disagree": 0}}, "HSE06-D3(BJ) against r²SCAN+rVV10": {"on_each_member's_sign": {"agree": 2, "disagree": 0}, "on_each_pair's_order": {"agree": 1, "disagree": 0}, "mean_difference": -0.315, "mean_absolute_difference_as_percent_of_the_mean_size": 10.1, "mean_absolute_difference_in_changes_between_members_as_percent_of_their_mean_size": 3.4}, "rev-vdW-DF2 against r²SCAN+rVV10": {"on_each_member's_sign": {"agree": 2, "disagree": 0}, "on_each_pair's_order": {"agree": 1, "disagree": 0}, "mean_difference": -0.555, "mean_absolute_difference_as_percent_of_the_mean_size": 17.8, "mean_absolute_difference_in_changes_between_members_as_percent_of_their_mean_size": 12.5}, "ωB97M-V against r²SCAN+rVV10": {"on_each_member's_sign": {"agree": 2, "disagree": 0}, "on_each_pair's_order": {"agree": 1, "disagree": 0}, "mean_difference": 0.105, "mean_absolute_difference_as_percent_of_the_mean_size": 3.4, "mean_absolute_difference_in_changes_between_members_as_percent_of_their_mean_size": 5.7}, "RPBE against r²SCAN+rVV10": {"on_each_member's_sign": {"agree": 2, "disagree": 0}, "on_each_pair's_order": {"agree": 1, "disagree": 0}, "mean_difference": -1.7, "mean_absolute_difference_as_percent_of_the_mean_size": 54.3, "mean_absolute_difference_in_changes_between_members_as_percent_of_their_mean_size": 46.6}}}]}